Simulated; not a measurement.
{"formula": "Pt6SnTe2", "space_group": "I4mm", "property": "plasma frequency and Fermi velocity", "method": {"name": "r²SCAN", "program": "The DFT code and BoltzTraP2 26.3.1", "known_error": "In our tests on 28 metals, its plasma frequencies missed the measured ones by 13% in the median and were mostly too high, most of all in the magnets Fe and FeSn, at 1.7 and 2.6 times the measured."}, "notes": ["BoltzTraP2 interpolated the bands from 302 irreducible k-points. The sums over the Fermi surface are at 300 K, without spin–orbit coupling. The plasma frequency is Drude's, unscreened. All electrons are taken to have one mean free path λ, which isn't calculated. Correlations that make electrons heavier are left out."], "values": {"plasma_frequency_eV": 2.85, "rms_fermi_velocity_1e5_m_per_s": 4.35, "resistivity_times_mean_free_path_1e-16_ohm_m2": 27.9, "lowest_plasma_frequency_eV": 1.19, "highest_plasma_frequency_eV": 3.39, "resistivity_times_mean_free_path_along_best_axis_1e-16_ohm_m2": 20.0, "resistivity_times_mean_free_path_along_worst_axis_1e-16_ohm_m2": 132}, "structure": {"cell": {"a": 4.072, "c": 20.765}, "sites": [["Pt", "2a", 0, 0, 0], ["Pt", "2a", 0, 0, 0.2974], ["Pt", "4b", 0, 0.5, 0.0952], ["Pt", "4b", 0, 0.5, 0.403], ["Sn", "2a", 0, 0, 0.4964], ["Te", "2a", 0, 0, 0.1758], ["Te", "2a", 0, 0, 0.8126]], "relaxed_in": "r²SCAN", "starting_structure": "a guess, made by putting other elements into another crystal's structure, and relaxing or resizing it with learned potentials"}, "ground_state": {"method": "r²SCAN", "program": "dft", "energy_above_hull_meV_per_atom": 116, "magnetic_order": "none"}, "notes_on_the_results": {"notes": ["The plasma frequency is 3.39 eV in the ab plane and 1.19 along c, with a root mean square of 2.85. On their own k-mesh, these sums have 0.32 states per eV and atom at the Fermi level.", "The resistivity times λ is 20.0 × 10⁻¹⁶ Ω m² in the ab plane and 132 along c, with a harmonic mean of 27.9."]}, "run_times": {"this_property": ["r²SCAN single point with band energies, 2 runs (9 atoms, 256 k-points): 31 s (bands at 60 k-points) and 31 s (bands at 119 k-points) on 4 vCPUs.", "r²SCAN single point with band energies, 3 runs (9 atoms, 256 k-points): from 20 s (bands at 302 k-points) to 37 s (bands at 320 k-points) on 16 vCPUs, summing to 81 s.", "BoltzTraP2, band interpolation and Boltzmann transport, 3 runs (9 atoms, 7 bands): from 3 s (60 irreducible k-points) to 6 s (119 irreducible k-points) on 4 vCPUs (AMD EPYC), summing to 14 s.", "Together these used 27 vCPU-minutes."]}}